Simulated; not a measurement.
{"material": "P6₃/mmc Ta₃AlC₂(0001) on R-3c AlF₃(0001)", "family": "metals on semiconductors and insulators", "design": {"substrate": "AlF3", "film": "Ta3AlC2", "fit": 1}, "method": "One abrupt interface between two stoichiometric slabs in vacuum, at 0 K, with the film strained to the substrate. Indices are on the axes of each space group's standard setting. Each crystal was relaxed beforehand in r²SCAN+rVV10 in VASP. The learned potential PET-MAD ranked its faces and endings, and with D3 chose the arrangement, and but for magnetic metals and some other magnets set the film's thinning and inner displacements and each slab's far face, which DFT holds as they are. r²SCAN+rVV10 in our DFT code (PAW, 480 eV, dipole correction) relaxed up to 6 Å on each side of the interface, and the same atoms of each slab alone, for up to three pairs of endings. The values are those of the pair with the highest work of separation less the cost of its two cuts, which is the potential's less what the bare slabs gain in DFT. Band edges are those of the unstrained bulk crystals in HSE06, plus any spin–orbit shift from r²SCAN in VASP, lined up by the atoms' potentials in each slab's middle, and followed to the interface along any field there.", "check_against_measurements": {"summary": "The barriers were compared with published measurements on 249 pairs, whatever face was measured and with a pair's two barriers related by its measured gap, and were 0.45 eV off for electrons and 0.53 for holes (root mean square), with the largest misses on wide gaps. Their differences between two substrates under one metal beat predicting none, though for electrons only narrowly without the gaps of over 5 eV, but those between two metals on one substrate didn't: they were 0.44 eV off against 0.38, though 70% of those measured at 0.2 eV or more had the right sign. The works were compared with those of 62 pairs, mostly from liquid drops on ceramics or glass and then raised by 28% (the median by which the solid metals' calculated surface energies exceed their liquids' measured surface tensions), and were 0.76 J/m² too high on average, most of all on nitrides, SiC and diamond, and their differences were worse than predicting none (1.04 against 0.54 J/m²). The dipole is unchecked. Where two metals' barriers were calculated to differ by 0.65 eV or more, the measured difference was typically a third of that, so a ranking of metals is the calculation's, and may not hold in real contacts. The 25 electron barriers that were calculated at 0.6 eV or less, with 1.5 eV or more for holes, were 0.5 eV too low on average. About a fifth of the library was added after this comparison: most of its magnets, ordered alloys and semimetals, every crystal of over 24 atoms, and those with Pr, Nd or a noble gas. Eleven electron barriers with those metals, seven of them Cr's, were then 0.77 eV off, or 0.43 without Cr on BN, which was 2.2 eV too low. Three more were stopped unfinished.", "properties": {"electron barrier": {"bar": "missed, with an error in a change of substrate of 0.63 eV, against a bar of 0.40 and 1.31 for predicting no change", "least_change_taken_as_resolved": "0.65 eV"}, "hole barrier": {"bar": "missed, with an error in a change of substrate of 0.80 eV, against a bar of 0.40 and 1.71 for predicting no change", "least_change_taken_as_resolved": "0.8 eV"}}, "failed": {"a barrier's change between two metals on one substrate": "an error of 0.44 eV, against a bar of 0.40 and 0.38 for predicting no change", "work of separation": "an error in a change of 1.04 J/m², against a bar of 0.45 and 0.54 for predicting no change"}}, "known_limit": "Against measurements of liquid metals on crystals with a gap, this method's works of separation did worse than predicting no change. They are those of ideal, clean faces, and can be many times the measured ones, above all on diamond, SiC and nitrides. Our DFT code often warns that a k-mesh, which is shifted off Γ, lacks the crystal's symmetry. For 107 bulk crystals with that warning, the HSE06 gaps were within 0.1 eV of VASP's. Its effect on the slabs is untested.", "warnings": ["Nothing tests how far the two crystals would react in time, or whether this interface could be grown. Other faces, endings or oxygen contents can give very different values."], "caution": "Some of these results are doubtful; see the notes after them.", "substrate": {"formula": "AlF3", "space_group": "R-3c", "lattice_lengths_A": [4.795, 4.795, 12.48], "face": "(0001)", "cells_in_the_ending": 2, "outer_planes_before_relaxing": "F₃, Al₂ at 1.0 Å, F₆ at 2.1 Å", "on_the_relaxed_bare_face": "each element's outermost atom lies at a depth of 0.0 Å for F and 1.4 Å for Al", "hse06_gap_eV": 10.75, "r2scan_rvv10_gap_without_spin_orbit_coupling_eV": 9.22, "spin_orbit_coupling_included": false, "bare_ionisation_energy_eV": 14.47, "bare_electron_affinity_eV": 3.73}, "film": {"formula": "Ta3AlC2", "space_group": "P6_3/mmc", "lattice_lengths_A": [3.081, 3.081, 19.154], "face": "(0001)", "cells_in_the_ending": 1, "outer_planes_before_relaxing": "Al, Ta at 2.2 Å", "on_the_relaxed_bare_face": "each element's outermost atom lies at a depth of 0.0 Å for Al, 2.2 Å for Ta and 3.4 Å for C", "note": "The lattice lengths are the unstrained crystal's, and the bare levels the strained film's.", "bare_work_function_eV": 4.26}, "fit": "9 cells of Ta₃AlC₂(0001) on 4 of AlF₃(0001), with [1-210] along [1-210], in 79.7 Å² and 252 atoms; the film is strained by +3.8% and +3.8% in the plane and −3.6% along its normal", "values": {"electron_barrier_eV": 2.47, "hole_barrier_eV": 8.27, "work_of_separation_J_per_m2": 2.05, "shortest_distance_across_A": 1.79, "interface_dipole_eV": -1.94}, "standard_errors": {}, "definitions": {"electron_barrier_eV": "The substrate's conduction edge less the Fermi level.", "hole_barrier_eV": "The Fermi level less the substrate's valence edge.", "work_of_separation_J_per_m2": "The energy to part the interface into two relaxed slabs, with the film still strained.", "shortest_distance_across_A": "The shortest distance between an atom of the substrate and one of the film.", "interface_dipole_eV": "How far joining raises the film's levels against the substrate's, from where a common vacuum level puts them."}, "search": ["the learned potential PET-MAD, with D3's dispersion, relaxed 64 placings of 4 pairs of endings, and has a work of separation of 1.63 J/m² for this one", "AlF₃(0001) is made neutral by a partly filled outer plane, and ends, before relaxing and in 2 cells of its face, in F₃, Al₂ at 1.0 Å, F₆ at 2.1 Å", "Ta₃AlC₂ ends, before relaxing and in one cell of its face, in Al, Ta at 2.2 Å"], "other_endings": ["in the same DFT with Ta₃AlC₂ ending in Ta, C at 1.3 Å, Ta at 2.6 Å, which ranks 0.29 J/m² behind: electron barrier 3.53 eV, hole barrier 7.21 eV, dipole −2.29 eV and work of separation 1.75 J/m², with a bare work function of 4.97 eV for Ta₃AlC₂ and Ta–F nearest across (its joined cell's furthest atom, of F, moved 2.55 Å; less sure, for a rearranged joined cell and a rearranged bare slab)", "in the same DFT with AlF₃ ending in F, Al at 1.0 Å, F₅ at 2.1 Å and Ta₃AlC₂ ending in Ta, C at 1.3 Å, Ta at 2.6 Å, which ranks 1.13 J/m² behind: electron barrier 2.81 eV, hole barrier 7.94 eV, dipole −0.43 eV and work of separation 0.86 J/m², with a bare ionisation energy of 13.34 eV for AlF₃, a bare work function of 4.97 eV for Ta₃AlC₂ and Ta–F nearest across (its joined cell's furthest atom, of F, moved 2.63 Å; less sure, for a rearranged joined cell, a rearranged bare slab and the start of a reaction or of mixing)"], "bonding": "shortest distance across 1.79 Å (Al–F, the film's atom first); contacts within 1.17 times their covalent radii and 0.7 Å of both atoms' shortest: Al–F 7.5 per nm² at 1.79–1.85 Å, Al–Al 2.5 per nm² at 2.60 Å", "structure": {"cell_A": [[-9.59, 0.0, 0.0], [4.795, -8.305, 0.0], [0.0, 0.0, 50.4]], "symbols": "F F F Al Al F F F F F F Al Al F F F F F F Al Al F F F F F F Al Al F F F F F F Al Al F F F F F F Al Al F F F F F F Al Al F F F F F F Al Al F F F F F F Al Al F F F F F F Al Al F F F F F F Al Al F F F F F F Al Al F F F F F F Al Al F F F F F F Al Al F F F F F F Al Al F F F F F F Al Al F F F F F F Al Al F F F F F F Al Al F F F Ta C Ta C Ta Al Ta C Ta C Ta Al Ta C Ta C Ta Al Ta C Ta C Ta Al Ta C Ta C Ta Al Ta C Ta C Ta Al Ta C Ta C Ta Al Ta C Ta C Ta Al Ta C Ta C Ta Al Ta C Ta C Ta Al Ta C Ta C Ta Al Ta C Ta C Ta Al Ta C Ta C Ta Al Ta C Ta C Ta Al Ta C Ta C Ta Al Ta C Ta C Ta Al Ta C Ta C Ta Al Ta C Ta C Ta Al", "substrate_atoms": 144, "positions_from_the_learned_potential_A": [[-4.76, -2.75, 6.69], [-1.06, -4.08, 7.29], [0.32, -1.86, 6.9], [-4.78, -2.74, 8.3], [-0.17, -2.9, 8.07], [-1.51, -2.47, 9.18], [0.56, -4.13, 9.21], [-1.46, -5.79, 9.25], [-3.9, -6.66, 9.1], [-4.33, -4.22, 9.09], [0.88, -1.7, 9.27], [-2.36, -1.34, 10.25], [-4.87, -5.57, 10.23], [-0.95, -4.41, 11.29], [-2.9, -2.76, 11.27], [-0.93, -1.12, 11.3], [-5.74, -4.39, 11.27], [-5.27, -6.93, 11.31], [-3.38, -5.26, 11.24], [-2.41, -4.15, 12.32], [-9.58, -0.0, 12.34], [0.96, -3.88, 13.37], [0.48, -1.38, 13.37], [-1.44, -3.04, 13.37], [-3.84, -3.88, 13.37], [-1.91, -5.54, 13.37], [-3.84, -7.19, 13.37], [0.0, -2.77, 14.41], [-4.8, -2.77, 14.41], [-0.96, -1.66, 15.45], [-0.48, -4.15, 15.45], [1.44, -2.5, 15.45], [-3.35, -5.81, 15.45], [-5.28, -4.15, 15.45], [-3.35, -2.5, 15.45], [-2.4, -1.38, 16.49], [-4.8, -5.54, 16.49], [-6.24, -5.26, 17.53], [-4.31, -6.92, 17.53], [0.96, -4.43, 17.53], [-1.44, -5.26, 17.53], [-1.91, -2.77, 17.53], [-3.84, -4.43, 17.53], [0.0, -0.0, 18.57], [-2.4, -4.15, 18.57], [1.44, -3.04, 19.61], [-0.48, -1.38, 19.61], [-5.75, -3.88, 19.61], [-3.35, -3.04, 19.61], [-2.88, -5.54, 19.61], [-0.96, -3.88, 19.61], [0.01, -2.78, 20.62], [-4.81, -2.76, 20.61], [-3.86, -6.65, 21.7], [-4.33, -4.12, 21.69], [0.92, -1.69, 21.78], [-1.43, -2.52, 21.73], [0.53, -4.18, 21.68], [-1.43, -5.83, 21.72], [-4.81, -5.5, 22.7], [-2.4, -1.34, 22.63], [-5.7, -4.41, 23.88], [-5.24, -6.86, 23.86], [-3.28, -5.2, 23.63], [-0.85, -4.37, 23.74], [-3.03, -2.71, 23.68], [-1.02, -1.09, 23.87], [2.35, -4.28, 24.91], [-2.32, -4.01, 24.55], [-2.82, -5.03, 25.88], [0.51, -4.67, 25.85], [-1.69, -2.81, 25.73], [-2.36, -6.9, 6.69], [1.34, -8.23, 7.29], [2.72, -6.01, 6.9], [-2.38, -6.89, 8.3], [2.22, -7.05, 8.07], [0.88, -6.62, 9.18], [2.95, -8.28, 9.21], [-3.86, -1.64, 9.25], [-6.3, -2.5, 9.1], [-6.73, -0.06, 9.09], [3.28, -5.86, 9.27], [0.04, -5.49, 10.25], [-7.27, -1.41, 10.23], [-3.35, -0.26, 11.29], [-0.5, -6.91, 11.27], [1.46, -5.27, 11.3], [-8.13, -0.23, 11.27], [-7.67, -2.78, 11.31], [-5.78, -1.11, 11.24], [-0.01, -8.3, 12.32], [-7.18, -4.15, 12.34], [3.35, -8.03, 13.37], [2.88, -5.54, 13.37], [0.96, -7.19, 13.37], [-1.44, -8.03, 13.37], [-4.31, -1.38, 13.37], [-6.24, -3.04, 13.37], [2.4, -6.92, 14.41], [-2.4, -6.92, 14.41], [1.44, -5.81, 15.45], [-2.88, -0.0, 15.45], [3.84, -6.65, 15.45], [-5.75, -1.66, 15.45], [-7.68, -0.0, 15.45], [-0.96, -6.65, 15.45], [-0.0, -5.54, 16.49], [-7.19, -1.38, 16.49], [-8.63, -1.11, 17.53], [-6.71, -2.77, 17.53], [-1.44, -0.27, 17.53], [-3.84, -1.11, 17.53], [0.48, -6.92, 17.53], [-6.24, -0.27, 17.53], [2.4, -4.15, 18.57], [-4.8, -0.0, 18.57], [3.84, -7.19, 19.61], [1.91, -5.54, 19.61], [-3.35, -8.03, 19.61], [-0.96, -7.19, 19.61], [-5.28, -1.38, 19.61], [1.44, -8.03, 19.61], [2.41, -6.92, 20.61], [-2.4, -6.93, 20.63], [-6.25, -2.52, 21.73], [-6.76, -0.01, 21.74], [3.33, -5.79, 21.72], [0.97, -6.72, 21.68], [2.97, -8.29, 21.68], [-3.84, -1.61, 21.63], [-7.21, -1.43, 22.76], [0.07, -5.58, 22.68], [-8.14, -0.32, 23.92], [-7.69, -2.81, 23.95], [-5.77, -1.11, 23.78], [-3.36, -0.27, 23.69], [-0.42, -6.89, 23.82], [1.55, -5.36, 23.73], [-4.81, -8.27, 24.83], [-4.75, -0.05, 24.76], [-4.49, -1.58, 25.78], [1.28, -7.53, 25.82], [-1.31, -7.83, 25.83], [0.14, -1.23, 43.71], [0.14, -3.07, 42.55], [-7.85, -2.14, 41.26], [0.14, -1.22, 39.98], [0.14, -3.07, 38.82], [-7.85, -2.15, 36.65], [0.14, -3.07, 34.49], [0.14, -1.23, 33.32], [-7.84, -2.14, 32.06], [0.15, -3.07, 30.78], [0.14, -1.24, 29.63], [-7.83, -2.14, 27.57], [-1.46, -4.0, 43.71], [-1.46, -5.84, 42.55], [0.14, -4.91, 41.26], [-1.45, -3.99, 39.98], [-1.46, -5.84, 38.82], [0.14, -4.91, 36.65], [-1.46, -5.84, 34.49], [-1.46, -3.99, 33.32], [0.14, -4.92, 32.06], [-1.47, -5.85, 30.75], [-1.44, -3.99, 29.63], [0.22, -4.84, 27.6], [-3.06, -6.77, 43.71], [-7.85, -0.3, 42.55], [-1.45, -7.68, 41.26], [-3.05, -6.76, 39.98], [-7.85, -0.3, 38.82], [-1.46, -7.68, 36.65], [-7.85, -0.3, 34.49], [-3.05, -6.76, 33.32], [-1.45, -7.68, 32.05], [-7.85, -0.31, 30.77], [-3.09, -6.79, 29.6], [-1.52, -7.71, 27.61], [-3.06, -1.23, 43.71], [-3.05, -3.07, 42.55], [-1.45, -2.14, 41.26], [-3.05, -1.22, 39.98], [-3.05, -3.07, 38.82], [-1.46, -2.15, 36.65], [-3.05, -3.07, 34.49], [-3.05, -1.23, 33.32], [-1.46, -2.14, 32.05], [-3.06, -3.07, 30.74], [-3.04, -1.22, 29.57], [-1.43, -2.2, 27.54], [-4.66, -4.0, 43.71], [-4.65, -5.84, 42.55], [-3.05, -4.91, 41.26], [-4.65, -3.99, 39.98], [-4.65, -5.84, 38.82], [-3.05, -4.91, 36.65], [-4.65, -5.84, 34.49], [-4.65, -3.99, 33.32], [-3.06, -4.92, 32.04], [-4.66, -5.83, 30.75], [-4.67, -3.99, 29.58], [-3.03, -4.95, 27.66], [3.34, -6.77, 43.71], [-1.46, -0.3, 42.55], [-4.65, -7.68, 41.26], [3.34, -6.76, 39.98], [-1.46, -0.3, 38.82], [-4.65, -7.68, 36.65], [-1.46, -0.3, 34.49], [3.34, -6.76, 33.32], [-4.66, -7.68, 32.05], [-1.46, -0.29, 30.74], [3.35, -6.74, 29.57], [-4.7, -7.77, 27.4], [-6.25, -1.23, 43.71], [-6.25, -3.07, 42.55], [-4.65, -2.14, 41.26], [-6.25, -1.22, 39.98], [-6.25, -3.07, 38.82], [-4.65, -2.15, 36.65], [-6.25, -3.07, 34.49], [-6.25, -1.23, 33.32], [-4.64, -2.15, 32.05], [-6.23, -3.06, 30.78], [-6.26, -1.23, 29.62], [-4.7, -2.11, 27.54], [1.74, -4.0, 43.71], [1.74, -5.84, 42.55], [-6.25, -4.91, 41.26], [1.74, -3.99, 39.98], [1.74, -5.84, 38.82], [-6.25, -4.91, 36.65], [1.74, -5.84, 34.49], [1.74, -3.99, 33.32], [-6.24, -4.92, 32.05], [1.75, -5.84, 30.76], [1.76, -3.98, 29.66], [-6.28, -4.75, 27.4], [0.14, -6.77, 43.71], [-4.65, -0.3, 42.55], [1.74, -7.68, 41.26], [0.14, -6.76, 39.98], [-4.65, -0.3, 38.82], [1.74, -7.68, 36.65], [-4.65, -0.3, 34.49], [0.14, -6.76, 33.32], [1.75, -7.69, 32.03], [-4.64, -0.3, 30.75], [0.15, -6.75, 29.6], [1.76, -7.65, 27.57]], "relaxed_positions_A": [[-4.76, -2.75, 6.69], [-1.06, -4.08, 7.29], [0.32, -1.86, 6.9], [-4.78, -2.74, 8.3], [-0.17, -2.9, 8.07], [-1.51, -2.47, 9.18], [0.56, -4.13, 9.21], [-1.46, -5.79, 9.25], [-3.9, -6.66, 9.1], [-4.33, -4.22, 9.09], [0.88, -1.7, 9.27], [-2.36, -1.34, 10.25], [-4.87, -5.57, 10.23], [-0.95, -4.41, 11.29], [-2.9, -2.76, 11.27], [-0.93, -1.12, 11.3], [-5.74, -4.39, 11.27], [-5.27, -6.93, 11.31], [-3.38, -5.26, 11.24], [-2.41, -4.15, 12.32], [-9.58, -0.0, 12.34], [0.96, -3.88, 13.37], [0.48, -1.38, 13.37], [-1.44, -3.04, 13.37], [-3.84, -3.88, 13.37], [-1.91, -5.54, 13.37], [-3.84, -7.19, 13.37], [0.0, -2.77, 14.41], [-4.8, -2.77, 14.41], [-0.96, -1.66, 15.45], [-0.48, -4.15, 15.45], [1.44, -2.5, 15.45], [-3.35, -5.81, 15.45], [-5.28, -4.15, 15.45], [-3.35, -2.5, 15.45], [-2.4, -1.38, 16.49], [-4.8, -5.54, 16.49], [-6.24, -5.26, 17.53], [-4.31, -6.92, 17.53], [0.96, -4.43, 17.53], [-1.44, -5.26, 17.53], [-1.91, -2.77, 17.53], [-3.84, -4.43, 17.53], [0.0, 0.0, 18.57], [-2.4, -4.15, 18.57], [1.44, -3.04, 19.61], [-0.48, -1.38, 19.61], [-5.75, -3.88, 19.61], [-3.35, -3.04, 19.61], [-2.88, -5.54, 19.61], [-0.96, -3.88, 19.61], [-0.01, -2.78, 20.64], [-4.8, -2.77, 20.65], [-3.84, -6.65, 21.69], [-4.31, -4.14, 21.71], [0.9, -1.66, 21.71], [-1.45, -2.5, 21.69], [0.54, -4.16, 21.66], [-1.4, -5.81, 21.68], [-4.74, -5.53, 22.78], [-2.43, -1.41, 22.73], [-5.66, -4.42, 23.87], [-5.22, -6.91, 23.84], [-3.17, -5.34, 23.72], [-0.89, -4.26, 23.64], [-2.97, -2.84, 23.7], [-1.03, -1.12, 23.85], [2.44, -4.14, 24.91], [-2.27, -4.11, 24.75], [-3.62, -4.46, 25.87], [-1.14, -5.09, 25.85], [-1.84, -2.67, 25.81], [-2.36, -6.9, 6.69], [1.34, -8.23, 7.29], [2.72, -6.01, 6.9], [-2.38, -6.89, 8.3], [2.22, -7.05, 8.07], [0.88, -6.62, 9.18], [2.95, -8.28, 9.21], [-3.86, -1.64, 9.25], [-6.3, -2.5, 9.1], [-6.73, -0.06, 9.09], [3.28, -5.86, 9.27], [0.04, -5.49, 10.25], [-7.27, -1.41, 10.23], [-3.35, -0.26, 11.29], [-0.5, -6.91, 11.27], [1.46, -5.27, 11.3], [-8.13, -0.23, 11.27], [-7.67, -2.78, 11.31], [-5.78, -1.11, 11.24], [-0.01, -8.3, 12.32], [-7.18, -4.15, 12.34], [3.35, -8.03, 13.37], [2.88, -5.54, 13.37], [0.96, -7.19, 13.37], [-1.44, -8.03, 13.37], [-4.31, -1.38, 13.37], [-6.24, -3.04, 13.37], [2.4, -6.92, 14.41], [-2.4, -6.92, 14.41], [1.44, -5.81, 15.45], [-2.88, 0.0, 15.45], [3.84, -6.65, 15.45], [-5.75, -1.66, 15.45], [-7.68, 0.0, 15.45], [-0.96, -6.65, 15.45], [0.0, -5.54, 16.49], [-7.19, -1.38, 16.49], [-8.63, -1.11, 17.53], [-6.71, -2.77, 17.53], [-1.44, -0.27, 17.53], [-3.84, -1.11, 17.53], [0.48, -6.92, 17.53], [-6.24, -0.27, 17.53], [2.4, -4.15, 18.57], [-4.8, 0.0, 18.57], [3.84, -7.19, 19.61], [1.91, -5.54, 19.61], [-3.35, -8.03, 19.61], [-0.96, -7.19, 19.61], [-5.28, -1.38, 19.61], [1.44, -8.03, 19.61], [2.42, -6.92, 20.67], [-2.39, -6.92, 20.65], [-6.27, -2.51, 21.66], [-6.75, -0.01, 21.68], [3.38, -5.82, 21.74], [0.99, -6.65, 21.72], [2.89, -8.32, 21.71], [-3.86, -1.64, 21.67], [-7.24, -1.41, 22.71], [0.04, -5.51, 22.73], [-8.18, -0.32, 23.82], [-7.63, -2.81, 23.77], [-5.8, -1.1, 23.67], [-3.44, -0.37, 23.78], [-0.47, -6.88, 23.78], [1.43, -5.25, 23.88], [-4.81, -8.34, 24.88], [-4.91, -0.06, 24.77], [-4.79, -1.59, 25.81], [1.01, -7.49, 25.84], [-1.55, -7.87, 25.78], [-0.38, -1.24, 43.79], [-0.38, -3.08, 42.62], [-8.37, -2.15, 41.34], [-0.37, -1.23, 40.05], [-0.38, -3.08, 38.9], [-8.37, -2.15, 36.73], [-0.38, -3.08, 34.56], [-0.38, -1.23, 33.39], [-8.36, -2.16, 32.11], [-0.37, -3.08, 30.82], [-0.35, -1.24, 29.61], [-8.34, -2.21, 27.33], [-1.98, -4.01, 43.79], [-1.98, -5.85, 42.62], [-0.38, -4.92, 41.34], [-1.97, -4.0, 40.05], [-1.97, -5.85, 38.9], [-0.38, -4.92, 36.73], [-1.97, -5.85, 34.56], [-1.97, -4.0, 33.39], [-0.37, -4.93, 32.1], [-1.98, -5.86, 30.81], [-1.98, -4.01, 29.62], [-0.48, -4.95, 27.58], [-3.58, -6.77, 43.79], [-8.37, -0.31, 42.62], [-1.97, -7.69, 41.34], [-3.57, -6.77, 40.05], [-8.37, -0.31, 38.9], [-1.98, -7.69, 36.73], [-8.37, -0.31, 34.56], [-3.57, -6.77, 33.39], [-1.97, -7.7, 32.09], [-8.36, -0.31, 30.82], [-3.57, -6.79, 29.55], [-1.97, -7.77, 27.55], [-3.58, -1.24, 43.79], [-3.57, -3.08, 42.62], [-1.97, -2.15, 41.34], [-3.57, -1.23, 40.05], [-3.57, -3.08, 38.9], [-1.98, -2.15, 36.73], [-3.57, -3.08, 34.56], [-3.57, -1.23, 33.39], [-1.97, -2.15, 32.1], [-3.58, -3.08, 30.81], [-3.55, -1.24, 29.58], [-1.86, -2.19, 27.58], [-5.18, -4.01, 43.79], [-5.17, -5.85, 42.62], [-3.57, -4.92, 41.34], [-5.17, -4.0, 40.05], [-5.17, -5.85, 38.9], [-3.57, -4.92, 36.73], [-5.17, -5.85, 34.56], [-5.17, -4.0, 33.39], [-3.57, -4.93, 32.09], [-5.15, -5.84, 30.81], [-5.2, -3.99, 29.58], [-3.64, -4.87, 27.62], [2.82, -6.77, 43.79], [-1.98, -0.31, 42.62], [-5.17, -7.69, 41.34], [2.82, -6.77, 40.05], [-1.97, -0.31, 38.9], [-5.17, -7.69, 36.73], [-1.97, -0.31, 34.56], [2.82, -6.77, 33.39], [-5.16, -7.69, 32.1], [-1.96, -0.31, 30.8], [2.86, -6.76, 29.59], [-5.14, -7.81, 27.4], [-6.77, -1.24, 43.79], [-6.77, -3.08, 42.62], [-5.17, -2.15, 41.34], [-6.77, -1.23, 40.05], [-6.77, -3.08, 38.9], [-5.17, -2.15, 36.73], [-6.77, -3.08, 34.56], [-6.77, -1.23, 33.39], [-5.17, -2.16, 32.09], [-6.78, -3.08, 30.82], [-6.77, -1.25, 29.59], [-5.18, -2.09, 27.54], [1.22, -4.01, 43.79], [1.22, -5.85, 42.62], [-6.77, -4.92, 41.34], [1.22, -4.0, 40.05], [1.22, -5.85, 38.9], [-6.77, -4.92, 36.73], [1.22, -5.85, 34.56], [1.22, -4.0, 33.39], [-6.77, -4.93, 32.1], [1.23, -5.85, 30.8], [1.22, -4.01, 29.6], [-6.82, -4.84, 27.4], [-0.38, -6.77, 43.79], [-5.17, -0.31, 42.62], [1.22, -7.69, 41.34], [-0.37, -6.77, 40.05], [-5.17, -0.31, 38.9], [1.22, -7.69, 36.73], [-5.17, -0.31, 34.56], [-0.38, -6.77, 33.39], [1.24, -7.7, 32.08], [-5.17, -0.32, 30.8], [-0.37, -6.78, 29.6], [1.32, -7.6, 27.6]], "largest_force_eV_per_A": 0.072}, "notes_on_the_results": {"warnings": ["AlF₃'s bare levels, and so the dipole, are those of its partly filled plane, and may be far from a real surface's. So may the line-up, where the crystals hardly bond.", "The joined cell has rearranged, moving an atom of F in AlF₃ by 2.6 Å, and another search could end elsewhere.", "Alone, the slab of AlF₃ has rearranged, moving an atom of F by 1.6 Å, much as in the joined cell. Its bare levels are that slab's, and the work is measured against it."]}, "run_times": ["structure search with the learned potential PET-MAD and D3 (252 atoms): 872 s on 16 vCPUs (Intel Xeon).", "r²SCAN+rVV10 potentials and edges of a bulk crystal in our DFT code (8 atoms): 9 s on 16 vCPUs (AMD EPYC).", "HSE06 band edges of a bulk crystal in our DFT code (8 atoms): 10 s on 16 vCPUs (Intel Xeon).", "r²SCAN+rVV10 relaxation of a slab in our DFT code, 8 runs (108 to 252 atoms): 88 to 2,206 s each on 16 vCPUs (AMD EPYC, Intel Xeon).", "r²SCAN+rVV10 single point of a slab in our DFT code, 3 runs (252 atoms): 264 to 548 s each on 60 vCPUs (AMD EPYC, Intel Xeon).", "r²SCAN+rVV10 single point of a slab in our DFT code, 4 runs (108 to 144 atoms): 108 to 146 s each on 16 vCPUs (AMD EPYC, Intel Xeon)."]}